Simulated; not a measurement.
{"title": "Be (adatom) + Ga (top layer) → Be (top layer) + Ga (adatom), on GaAs(110)", "sort": "incorporation of an adatom", "process": "epitaxy on GaAs from the vapour, or its doping, pretreatment or contamination", "equation": "Be (adatom) + Ga (top layer) → Be (top layer) + Ga (adatom)", "surface": "GaAs(110): unreconstructed, and the face of cleavage rather than the usual one of growth. It is clean.", "series": [{"series": "incorporation of an adatom, as the dopant changes (its sublattice: cation sites; crystal: GaAs; face: (110); cover: none)", "what_changes": "the dopant", "here": "Be"}, {"series": "incorporation of an adatom, as the crystal changes (dopant: Be; its sublattice: cation sites; face: (110); cover: none)", "what_changes": "the crystal", "here": "GaAs"}], "method": {"slab": "The slab has 5 atomic layers, and was built at the bulk's r²SCAN+rVV10 lattice constants. Its lowest layer is held, as is the underside's ending of H. The top's reconstruction and cover were chosen, and weren't tested against others. For this record DFT relaxed all but the 24 held atoms of the slab's 73 (BeGa₃₀As₃₀H₁₂), in a periodic cell of 11.98 by 11.30 Å at 90° (1.35 nm²) that is 22.5 Å high.", "dft": "Plane-wave PAW DFT in our DFT code, with a cutoff of 510 eV (around which the plane waves fade out), a 2×2 mesh of k-points shifted from Γ by 0.5 and 0.5 of a step, Gaussian smearing of 0.02 eV and a dipole correction. Structures were converged on r²SCAN+rVV10's own forces, to 0.03 eV/Å unless a doubt says otherwise, by our optimiser, in which a learned potential only chooses the next point. Each energy is then a single point with a search for lower electronic states, magnetic ones included. The values in HSE06-D3(BJ), rev-vdW-DF2, RPBE and ωB97M-V are such single points on r²SCAN+rVV10's structures, and not those methods' own minima or saddles. RPBE has no dispersion term, so can put a state that dispersion binds, as it does a large adsorbed molecule, far too high.", "search": "Where a state's sites or forms were searched, that was done with the potential PET-MAD (PET-MAD-S 1.6, learned from r²SCAN without spin), with D3(BJ) added. DFT relaxed the lowest few, and its lowest is given, passing over any that were seen to have split or swapped atoms. A lower form may exist."}, "known_errors": ["This sort of energy hasn't been checked against measurements.", "On our structures, mostly of non-metals, VASP's single points repeated 133 of r²SCAN+rVV10's barriers to 0.008 eV on average (1% of their mean size), and 159 reaction energies to 0.012 eV (1%). A finer k-mesh moved such values by under 0.01 eV on average (under 1%), and by 0.17 eV at most.", "Energies are electronic ones, extrapolated to no smearing, with no zero-point, thermal or entropy terms and no spin–orbit coupling. They hold for this slab and coverage, and the slab's size wasn't varied for this case."], "values": [{"quantity": "incorporation energy", "definition": "The change in energy as an adatom of Be and one Ga atom of the top layer swap roles, which is negative where that is favoured. Each adatom is in the lowest place that was found near the site, other than those in which it enters the lattice, which can be lower. No path between the two was calculated.", "eV": {"r²SCAN+rVV10": -1.12, "HSE06-D3(BJ)": -1.19, "rev-vdW-DF2": -1.22, "RPBE": -1.22, "ωB97M-V": -1.09}, "agreement": "The slab's 4 methods with dispersion agree on the sign, and span 0.13 eV, or 12% of r²SCAN+rVV10's value. RPBE, without dispersion, has the same sign as r²SCAN+rVV10."}], "states": {"about": "All of these are r²SCAN+rVV10's, unless a key names another method. An atom's number is its place in the cell, and a bonded neighbour is any atom within about 1.3 times the sum of the covalent radii, which at a saddle can be a mere contact. A slab's gap and edges are those of the whole thin slab at its k-points, surface states and underside included, so they aren't the material's own. Those points omit Γ, so they can overstate even the slab's gap, and serve only to compare states. The dipole is the whole cell's, and is positive where its positive end is on top.", "each": [{"state": "Be as an adatom", "formula": "BeGa₃₀As₃₀H₁₂", "forms_relaxed_by_dft": 5, "bonded_neighbours_Å": {"Be73": "As8 2.23, Ga4 2.24", "Ga5": "As2 2.39, As3 2.42, As17 2.44"}, "bader_charges_e": {"Be73": 1.38, "Ga5": 0.66}, "gap_eV": {"r²SCAN+rVV10": 1.56, "HSE06-D3(BJ)": 1.93}, "band_edges_from_the_vacuum_eV": {"r²SCAN+rVV10": {"highest_filled": -5.23, "lowest_empty": -3.67}, "HSE06-D3(BJ)": {"highest_filled": -5.4, "lowest_empty": -3.46}}, "dipole_e_Å": -0.06, "positions_Å": "As2 3.99 1.19 15.52; As3 8.03 1.16 15.50; Ga4 2.11 2.85 15.42; Ga5 6.00 2.30 14.86; As8 3.86 6.82 15.32; As17 5.98 4.15 13.27; Be73 2.85 4.91 15.88"}, {"state": "Be in the top layer, and the Ga atom that it displaced as an adatom nearby", "formula": "BeGa₃₀As₃₀H₁₂", "forms_relaxed_by_dft": 4, "bonded_neighbours_Å": {"Ga73": "Ga11 2.67, As2 2.70, As3 2.70, As23 3.06", "Be5": "As17 2.16, As3 2.21, As2 2.21"}, "bader_charges_e": {"Ga73": 0.45, "Be5": 1.58}, "gap_eV": {"r²SCAN+rVV10": 1.46, "HSE06-D3(BJ)": 1.82}, "band_edges_from_the_vacuum_eV": {"r²SCAN+rVV10": {"highest_filled": -5.23, "lowest_empty": -3.77}, "HSE06-D3(BJ)": {"highest_filled": -5.37, "lowest_empty": -3.56}}, "dipole_e_Å": 0.03, "positions_Å": "As2 4.23 1.30 15.30; As3 7.75 1.29 15.30; Be5 5.99 2.49 14.67; Ga11 5.99 -3.07 15.05; As17 5.99 4.17 13.32; As23 5.99 -1.51 13.14; Ga73 5.99 -0.60 16.06"}]}, "run_times": ["relaxations with the learned potential PET-MAD and D3(BJ), 2 runs (73 atoms): 91 to 111 s each on 8 vCPUs (AMD EPYC).", "r²SCAN+rVV10 relaxation in our DFT code, with the learned potential PET-MAD choosing the steps, 9 runs (73 atoms): 72 to 491 s each on 16 vCPUs (AMD EPYC, Intel Xeon).", "r²SCAN+rVV10 single point in our DFT code, with a search for lower electronic states, 9 runs (73 atoms): 110 to 515 s each on 16 vCPUs (AMD EPYC, Intel Xeon).", "rev-vdW-DF2 single point in our DFT code, with a search for lower electronic states, 2 runs (73 atoms): 99 to 181 s each on 16 vCPUs (Intel Xeon).", "RPBE single point in our DFT code, with a search for lower electronic states, 2 runs (73 atoms): 86 to 150 s each on 16 vCPUs (Intel Xeon).", "HSE06-D3(BJ) single point in our DFT code, with a search for lower electronic states (73 atoms): 737 s on 16 vCPUs (AMD EPYC).", "ωB97M-V single point in our DFT code, with a search for lower electronic states (73 atoms): 2,237 s on 16 vCPUs (AMD EPYC).", "HSE06-D3(BJ) single point in our DFT code, with a search for lower electronic states (73 atoms): 22 s on one H100.", "ωB97M-V single point in our DFT code, with a search for lower electronic states (73 atoms): 58 s on one H100."]}